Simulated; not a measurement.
{"formula": "SrLuIO6", "space_group": "P-31c", "property": "band gap", "method": {"name": "HSE06, without phonons or spin–orbit coupling, but for the values that name the coupling", "program": "dft", "known_error": "In our tests on crystals other than halides to which it gave 4 to 6 eV, HSE06 missed 14 measured band gaps by 0.4 eV on average, nearly always too narrow, and 28 edges of absorption by as much, either way."}, "notes": ["The change that spin–orbit coupling makes to the gap is from HSE06 made self-consistent with it."], "structure": {"cell": {"a": 5.527, "c": 10.245}, "sites": [["Sr", "2b", 0, 0, 0], ["Lu", "2c", "1/3", "2/3", 0.25], ["I", "2d", "2/3", "1/3", 0.25], ["O", "12i", 0.0443, 0.3951, 0.6454]], "relaxed_in": "r²SCAN", "starting_structure": "a guess, made by putting other elements into another crystal's structure, and relaxing or resizing it with learned potentials"}, "values": {"band_gap_eV": 4.45, "gap_type": "indirect", "valence_top_at": "M", "conduction_bottom_at": "Γ", "least_direct_gap_eV": 4.63, "least_direct_gap_at": "Γ", "band_gap_with_spin_orbit_eV": 4.45, "least_direct_gap_with_spin_orbit_eV": 4.61}, "ground_state": {"method": "r²SCAN", "program": "dft", "energy_above_hull_meV_per_atom": 0, "band_gap_eV": 3.16, "band_gap_with_spin_orbit_eV": 3.09, "magnetic_order": "none"}, "run_times": {"this_property": ["HSE06 single point (18 atoms, 32 k-points): 23 s on 16 vCPUs (Intel Xeon).", "HSE06 single point with band energies (18 atoms, 18 k-points, bands at 1 k-point): 22 s on 16 vCPUs (Intel Xeon).", "HSE06+SOC single point with band energies (18 atoms, 18 k-points, bands at 1 k-point): 2.5 min on 32 vCPUs (Intel Xeon).", "Together these used 92 vCPU-minutes."]}}